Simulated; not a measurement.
{"formula": "Y2MnO2Se2", "space_group": "P-4m2", "property": "surface energy and band edges", "of": {"face": "(1 1 3)", "terminations": ["Se, with Mn at 0.09 Å beneath it as cut", "Y, with 2 O at 0.25 Å beneath it as cut"]}, "method": {"name": "r²SCAN on a slab", "program": "dft"}, "notes": ["The cut breaks 9.1 Y–Se (3.23 Å), 6.0 Y–O (2.23 Å) and 3.0 Mn–Se (2.52 Å) bonds per nm², for the two new faces together.", "The slab's two sides differ, so its energy and stress are their means, and any pair of numbers is in the order of the terminations.", "The slab is bare and stoichiometric. A learned potential (PET-OMat) chose its cut.", "The remaining notes are on the crystal's structure and ground state.", "r²SCAN can choose the wrong magnetic order, or give one to a crystal that really has none."], "caution": "Some of these results are doubtful; see the notes after them.", "structure": {"cell": {"a": 3.857, "c": 8.95}, "sites": [["Y", "2g", 0, 0.5, 0.3753], ["Mn", "1a", 0, 0, 0], ["O", "1c", 0.5, 0.5, 0.5], ["O", "1d", 0, 0, 0.5], ["Se", "2g", 0, 0.5, 0.8184]], "relaxed_in": "r²SCAN", "starting_structure": "a guess, made by putting other elements into another crystal's structure, and relaxing or resizing it with learned potentials", "slab": {"atoms": 140, "thickness_A": 20.1, "surface_cell": {"a": 10.91, "b": 12.43, "gamma": 77.3}}}, "values": {"mean_surface_energy_J_per_m2": null, "ionisation_energy_eV": null, "electron_affinity_eV": null}, "ground_state": {"method": "r²SCAN", "program": "dft", "energy_above_hull_meV_per_atom": 17, "magnetic_order": "antiferromagnetic"}, "notes_on_the_results": {"notes": ["As cut, the slab has an electric field inside, from a polar cut or from charge that passes between its sides, and it wasn't relaxed. Another termination of this face needn't have one. Such a field tilts a slab's levels, and makes its energy depend on its thickness. So its figures are unreliable, and none is given as a value.", "The remaining notes are on the crystal's structure and ground state.", "Learned potentials relaxed some other structures of this formula and put them higher, and DFT didn't calculate them, so one may still be lower.", "Without a U, the gap in r²SCAN of a compound with moments on an open d shell can be several times too narrow."], "on_the_method": {"known_error": "None applies, since it gives no value."}}, "run_times": {"this_property": ["The learned potential PET-OMat, first guess at the structure, which DFT may not use (14 atoms): 7 s on 4 vCPUs (Intel Xeon).", "The learned potential PET-OMat, screening and relaxations of candidate slabs, 7 runs: from 42 s (at most 96 atoms, 1 face) to 3.0 min (at most 96 atoms, 11 faces) on 16 vCPUs, summing to 10 min.", "r²SCAN single point, 23 runs (spin-polarised): from 16 s (14 atoms, 66 k-points) to 60 min (112 atoms, 32 k-points, cell with vacuum) on 16 vCPUs, summing to 2.7 h.", "r²SCAN single point, 4 runs (14 atoms, spin-polarised): from 25 s (48 k-points) to 2.1 min (120 k-points) on 4 vCPUs, summing to 5.0 min.", "r²SCAN single point, 3 runs (spin-polarised, cell with vacuum): from 10 min (112 atoms, 32 k-points) to 28 min (126 atoms, 24 k-points) on 32 vCPUs, summing to 54 min.", "r²SCAN relaxation in a fixed cell, 3 runs (spin-polarised, cell with vacuum): from 3.7 min (70 atoms, 6 k-points, 7 steps) to 17 min (112 atoms, 15 k-points, 4 steps) on 16 vCPUs (AMD EPYC), summing to 34 min.", "HSE06 single point with band energies (14 atoms, 32 k-points, bands at 2 k-points, spin-polarised): 44 s on 16 vCPUs (AMD EPYC).", "r²SCAN single point with band energies (14 atoms, 32 k-points, bands at 1 k-point, spin-polarised): 29 s on 4 vCPUs (Intel Xeon).", "HSE06 single point (70 atoms, 6 k-points, spin-polarised, cell with vacuum): 7.5 min on 32 vCPUs (AMD EPYC).", "Together these used 89 vCPU-hours.", "These runs were for 8 cuts of its faces together."]}}